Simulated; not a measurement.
{"property": "how strain changes a point defect's energies", "host": "monoclinic HfO2", "formula": "HfO2", "defect": "Mg on a site of Hf paired with Y on a site of Hf", "symbol": "Mg_Hf–Y_Hf", "method": "Plane-wave PAW DFT, in a supercell of 144 sites with one k-point away from Γ, Gaussian smearing of 0.01 eV and no symmetry, at 0 K and without vibrations, dispersion or spin–orbit coupling. Each charge starts from its own lowest site, structure and spin, which a search of many sites, rebonded shapes and random moves had found in r²SCAN and HSE06, without strain and with an older build. HSE06 relaxed the atoms to 0.005 eV/Å without strain, and to 0.01 at each strain of the series. DD-r²SCAN and r²SCAN each moved the atoms again, without strain. Each method has its own lattice and elastic constants, and its cutoff's middle is 510 eV in HSE06, 570 eV in DD-r²SCAN and 570 eV in r²SCAN. DD-r²SCAN is a dielectric-dependent global hybrid on r²SCAN, whose 22.0% of exact exchange is the inverse of r²SCAN's optical permittivity. Each relaxed cell was searched for lower electronic states, with an open shell's net spin held. A strained one starts from the unstrained structure and magnetic order, so another form may come lower under strain. Dipoles come from the stress less the perfect supercell's, averaged over the defect's own symmetry. Charged formation energies have Kumagai and Oba's correction, with r²SCAN's static permittivity and its slope in the strain. Their dipoles take the band edge's own slope, in place of the program's estimated offset.", "known_error": "Against measurements, and as a share of their mean size, HSE06 missed the volumes of 12 dopants in Si, Ge, GaAs and diamond by 20% on average, the pressure shifts of 16 levels in Si, Ge, GaAs and InP by 19%, and the traceless dipoles of 6 defects in Si and diamond by 26%, with every clear sign right. Most of those levels' shifts are largely the band's own. No other host was checked, and so no oxide or nitride.", "definitions": "Strain and stress are positive in tension. The conventional cell's a lies along x and its b in the plane of x and y, and tensors are listed as xx, yy, zz, yz, xz and xy. The elastic dipole is minus the formation energy's slope in the strain, with the atoms' chemical potentials fixed. The relaxation volume is that energy's slope in the pressure, where 1 Å³ is 6.24 meV/GPa. It's the crystal's change of volume at a fixed number of sites. An atom's listed neighbours are only its nearest, and may leave out bonds that are over about a tenth longer. A charged defect's values depend on where its electrons go, and have the Fermi level tied to the valence band's top unless they name the conduction band. Where a strain splits either edge, dipoles and slopes take its mean, while the series takes the highest valence state and the lowest conduction one. Under biaxial strain the crystal is a film on the named plane with a free face, and under uniaxial stress a bar along the named direction with free sides, both by linear elasticity. The values hold only for the printed form and its copies under the host's symmetry. Any form on an unlike site or along an unlike bond wasn't strained, though it can lie close in energy and have slopes of the other sign.", "notes": ["At the charge -3: In the search this pair lay above its separated parts at every Fermi level, so it isn't bound, and would last only while they can't move.", "By the search it can also take the charge +1 and +2, at which it wasn't strained.", "All the methods share a supercell and k-point that needn't have the host's symmetry. Where an unpaired electron has nearly equal orbitals to choose from, that can pick one or turn the dipole."], "host_crystal": {"space_group": "P2_1/c", "a_b_c_Å": {"HSE06": [5.127, 5.174, 5.302], "DD-r²SCAN": [5.102, 5.164, 5.274], "r²SCAN": [5.113, 5.182, 5.295]}, "β_in_HSE06_degrees": 99.6, "volume_per_atom_Å3": {"HSE06": 11.56, "DD-r²SCAN": 11.42, "r²SCAN": 11.53}, "bulk_modulus_GPa": {"HSE06": 209, "DD-r²SCAN": 202, "r²SCAN": 195}, "elastic_constants_in_HSE06_GPa": {"C11": 358, "C12": 180, "C13": 107, "C15": 45, "C22": 421, "C23": 174, "C25": -9, "C33": 305, "C35": 2, "C44": 97, "C46": -11, "C55": 101, "C66": 141}, "band_gap_eV": {"HSE06": 5.72, "DD-r²SCAN": 6.59, "r²SCAN": 4.59}, "gap_under_pressure_meV_per_GPa": {"HSE06": 0.4, "DD-r²SCAN": 7.8, "r²SCAN": 5.4}, "dipole_to_add_per_unit_charge_for_the_conduction_band_in_HSE06_eV": [0.9, 1.7, -2.1, 0.0, -2.7, 0.0]}, "states": [{"charge": 0, "net_spin_μB": 1, "structure_in_HSE06": {"point_group_within_0.04_Å": "1", "in_words": "One Mg has 6 O at 1.97 to 2.30 Å, and lies 0.35 Å from a site of Hf, which in the perfect crystal has 7 neighbours at a mean 2.15 Å. One Y has 7 O at 2.15 to 2.39 Å, and lies on a site of Hf, which in the perfect crystal has 7 neighbours at a mean 2.15 Å. The host's other largest moves are O by 0.91 Å, O by 0.85 Å and O by 0.36 Å. The largest moments, in μB, are 0.44 on O and 0.39 on O.", "nearest_atoms_Å": ["Mg -1.33 0.07 -1.12", "Y 1.33 -0.06 1.12", "O -1.90 -1.19 -2.52", "O 0.50 -0.69 -0.82", "O -2.31 -1.25 0.17", "O 0.02 -1.57 1.92", "O -2.16 1.42 -2.69", "O 2.94 -1.22 0.11", "O 2.03 1.46 2.60", "O -2.68 1.45 0.03", "O -0.07 1.98 -0.94", "O 2.46 -1.17 2.82", "O 2.53 1.56 -0.10", "O -0.09 1.70 0.34", "O -0.75 1.64 3.19"]}, "Bader_charges_and_volumes_in_HSE06": "Mg +1.76 e and 4.9 Å³; Y +2.25 e and 11.7 Å³; the perfect host's Hf +2.77 e and 9.8 Å³; the perfect host's O -1.39 e and 12.5 Å³", "elastic_dipole_eV": {"HSE06": [11.6, 6.3, 6.7, 0.0, 2.3, 3.7], "DD-r²SCAN": [12.6, 6.3, 8.4, -0.1, 2.0, 4.2], "r²SCAN": [12.3, 5.5, 6.9, -0.1, 2.7, 3.3]}, "relaxation_volume_Å3": {"HSE06": 6.3, "DD-r²SCAN": 7.6, "r²SCAN": 6.9}, "slopes_of_the_formation_energy": {"meV_per_%_of_biaxial_strain": {"(0 0 1)": {"HSE06": -109, "DD-r²SCAN": -103, "r²SCAN": -104}}, "meV_per_%_of_strain_under_uniaxial_stress": {"[1 0 0]": {"HSE06": -73, "DD-r²SCAN": -85, "r²SCAN": -82}}}}, {"charge": -1, "net_spin_μB": 0, "structure_in_HSE06": {"point_group_within_0.1_Å": "1", "in_words": "One Mg has 4 O at 2.03 to 2.12 Å and 3 O at 2.28 to 2.30 Å, and lies 0.24 Å from a site of Hf, which in the perfect crystal has 7 neighbours at a mean 2.15 Å. One Y has 6 O at 2.17 to 2.31 Å, and lies on a site of Hf, which in the perfect crystal has 7 neighbours at a mean 2.15 Å. The host's other largest moves are O by 0.76 Å and O by 0.68 Å.", "nearest_atoms_Å": ["Mg -0.23 -1.21 1.30", "Y 0.23 1.21 -1.30", "O -0.83 -2.53 -0.12", "O 1.58 -2.14 1.68", "O 1.01 0.46 1.36", "O -1.28 -2.56 2.56", "O 1.50 -0.41 -1.98", "O 2.09 2.23 -0.82", "O -0.43 2.71 -2.75", "O -1.34 0.03 -0.26", "O 0.91 0.10 2.78", "O -0.86 2.78 -0.03", "O -1.72 0.14 2.42", "O -0.87 0.09 -2.99"]}, "Bader_charges_and_volumes_in_HSE06": "Mg +1.77 e and 4.9 Å³; Y +2.25 e and 11.9 Å³", "elastic_dipole_eV": {"HSE06": [16.5, 3.5, 2.8, 2.8, 2.7, -1.8], "DD-r²SCAN": [18.5, 3.5, 5.7, 3.2, 2.0, -1.8], "r²SCAN": [18.0, 3.9, 5.2, 3.0, 2.2, -1.8]}, "relaxation_volume_Å3": {"HSE06": 6.1, "DD-r²SCAN": 8.3, "r²SCAN": 8.2}, "relaxation_volume_with_the_Fermi_level_at_the_conduction_band_Å3": {"HSE06": 6.0, "DD-r²SCAN": 7.1, "r²SCAN": 7.3}, "slopes_of_the_formation_energy": {"meV_per_%_of_biaxial_strain": {"(0 0 1)": {"HSE06": -164, "DD-r²SCAN": -159, "r²SCAN": -163}}, "meV_per_%_of_strain_under_uniaxial_stress": {"[1 0 0]": {"HSE06": -135, "DD-r²SCAN": -157, "r²SCAN": -149}}}}, {"charge": -3, "net_spin_μB": 0, "structure_in_HSE06": {"point_group_within_0.1_Å": "1", "in_words": "One Mg has 6 O at 2.02 to 2.28 Å, and lies on a site of Hf, which in the perfect crystal has 7 neighbours at a mean 2.15 Å. One Y has 7 O at 2.16 to 2.36 Å, and lies on a site of Hf, which in the perfect crystal has 7 neighbours at a mean 2.15 Å.", "nearest_atoms_Å": ["Mg -0.18 1.45 1.34", "Y 0.18 -1.44 -1.34", "O 1.52 0.39 1.59", "O 0.91 3.02 0.52", "O -1.01 0.14 -0.13", "O 0.52 2.18 3.22", "O 2.06 -0.41 -1.03", "O 1.40 -3.10 -2.11", "O -0.52 0.05 -2.85", "O -1.86 2.63 2.27", "O 0.99 -2.21 0.63", "O -1.39 -0.09 2.51", "O -1.45 -2.67 -0.30", "O -0.99 -2.58 -3.04"]}, "Bader_charges_and_volumes_in_HSE06": "Mg +1.77 e and 4.9 Å³; Y +2.25 e and 11.4 Å³", "elastic_dipole_eV": {"HSE06": [21.6, 8.3, 6.3, 0.0, 0.9, -2.4], "DD-r²SCAN": [23.3, 8.2, 9.5, 0.0, 0.5, -2.5], "r²SCAN": [22.2, 8.0, 8.6, 0.0, 0.8, -2.3]}, "relaxation_volume_Å3": {"HSE06": 9.6, "DD-r²SCAN": 12.0, "r²SCAN": 11.5}, "relaxation_volume_with_the_Fermi_level_at_the_conduction_band_Å3": {"HSE06": 9.4, "DD-r²SCAN": 8.2, "r²SCAN": 8.9}, "slopes_of_the_formation_energy": {"meV_per_%_of_biaxial_strain": {"(0 0 1)": {"HSE06": -238, "DD-r²SCAN": -223, "r²SCAN": -218}}, "meV_per_%_of_strain_under_uniaxial_stress": {"[1 0 0]": {"HSE06": -172, "DD-r²SCAN": -191, "r²SCAN": -179}}}}], "levels": [{"transition": "(0/-1)", "notes": ["These charges' lowest forms are different centres, on unlike sites, along unlike axes or with their parts exchanged. So this level and its shifts hold only if the defect can move from one to the other."], "above_the_valence_band_eV": {"HSE06": 1.03, "DD-r²SCAN": 1.42, "r²SCAN": 0.39}, "growth_of_its_distance_from_the_valence_band_meV_per_GPa": {"HSE06": -2, "DD-r²SCAN": 5, "r²SCAN": 8}, "growth_of_its_distance_from_the_conduction_band_meV_per_GPa": {"HSE06": 2, "DD-r²SCAN": 3, "r²SCAN": -2}}, {"transition": "(-1/-3)", "notes": ["These charges' lowest forms are different centres, on unlike sites, along unlike axes or with their parts exchanged. So this level and its shifts hold only if the defect can move from one to the other."], "above_the_valence_band_eV": {"HSE06": 1.62, "DD-r²SCAN": 1.99, "r²SCAN": 0.76}, "growth_of_its_distance_from_the_valence_band_meV_per_GPa": {"HSE06": 11, "DD-r²SCAN": 11, "r²SCAN": 10}, "growth_of_its_distance_from_the_conduction_band_meV_per_GPa": {"HSE06": -11, "DD-r²SCAN": -4, "r²SCAN": -5}}], "agreement_of_the_methods": "Each of the defect's volumes and slopes has 3 methods. Of the 14 that aren't close to zero, they differ on the sign of 1 (the shift of (0/-1) from the valence band), and their range is a median 14% of the largest size. They differ on the order of the charges' volumes.", "series_in_HSE06": {"hydrostatic_pressure": {"volume_change_%": [-1.5, 0.0, 1.5], "pressure_GPa": [3.05, 0.0, -3.16], "band_gap_eV": [5.732, 5.718, 5.723], "charge_0": {"change_in_formation_energy_meV": [133, 0, -119], "mean_distance_from_Mg_to_its_3_nearest_O_Å": [2.011, 2.021, 2.031], "mean_distance_from_Y_to_its_7_nearest_O_Å": [2.261, 2.271, 2.281]}, "charge_-1": {"change_in_formation_energy_meV": [140, 0, -104], "mean_distance_from_Mg_to_its_6_nearest_O_Å": [2.127, 2.143, 2.158], "mean_distance_from_Y_to_its_6_nearest_O_Å": [2.214, 2.225, 2.237]}, "charge_-3": {"change_in_formation_energy_meV": [212, 0, -176], "mean_distance_from_Mg_to_its_5_nearest_O_Å": [2.118, 2.126, 2.136], "mean_distance_from_Y_to_its_7_nearest_O_Å": [2.25, 2.26, 2.272]}, "(0/-1)_between_different_centres_above_the_valence_band_eV": [1.041, 1.033, 1.049], "(-1/-3)_between_different_centres_above_the_valence_band_eV": [1.655, 1.62, 1.583]}, "biaxial_strain_on_(0 0 1)": {"strain_%": [-2.0, -1.0, 0.0, 1.0, 2.0], "stress_GPa": [-8.91, -4.41, 0.0, 4.24, 8.28], "volume_change_per_unit_strain": 1.08, "band_gap_eV": [5.882, 5.782, 5.718, 5.67, 5.63], "rise_of_the_valence_top_beyond_its_mean_slope_meV": [-37, -8, 0, -7, -28], "charge_0": {"change_in_formation_energy_meV": [174, 98, 0, -121, -264], "mean_distance_from_Mg_to_its_3_nearest_O_Å": [2.004, 2.012, 2.021, 2.029, 2.035], "mean_distance_from_Y_to_its_7_nearest_O_Å": [2.258, 2.264, 2.271, 2.28, 2.289]}, "charge_-1": {"change_in_formation_energy_meV": [309, 158, 0, -170, -352], "mean_distance_from_Mg_to_its_6_nearest_O_Å": [2.128, 2.135, 2.143, 2.151, 2.161], "mean_distance_from_Y_to_its_6_nearest_O_Å": [2.204, 2.214, 2.225, 2.238, 2.251]}, "charge_-3": {"change_in_formation_energy_meV": [531, 250, 0, -230, -443], "mean_distance_from_Mg_to_its_5_nearest_O_Å": [2.093, 2.11, 2.126, 2.141, 2.155], "mean_distance_from_Y_to_its_7_nearest_O_Å": [2.244, 2.252, 2.26, 2.269, 2.279]}, "(0/-1)_between_different_centres_above_the_valence_band_eV": [1.168, 1.093, 1.033, 0.984, 0.946], "(-1/-3)_between_different_centres_above_the_valence_band_eV": [1.731, 1.666, 1.62, 1.59, 1.574]}, "uniaxial_stress_along_[1 0 0]": {"strain_%": [-1.0, 0.0, 1.0], "stress_GPa": [-2.48, 0.0, 2.59], "volume_change_per_unit_strain": 0.49, "band_gap_eV": [5.737, 5.718, 5.7], "charge_0": {"change_in_formation_energy_meV": [72, 0, -73], "mean_distance_from_Mg_to_its_3_nearest_O_Å": [2.018, 2.021, 2.024], "mean_distance_from_Y_to_its_7_nearest_O_Å": [2.269, 2.271, 2.273]}, "charge_-1": {"change_in_formation_energy_meV": [134, 0, -134], "mean_distance_from_Mg_to_its_6_nearest_O_Å": [2.139, 2.143, 2.146], "mean_distance_from_Y_to_its_6_nearest_O_Å": [2.22, 2.225, 2.231]}, "charge_-3": {"change_in_formation_energy_meV": [174, 0, -175], "mean_distance_from_Mg_to_its_5_nearest_O_Å": [2.122, 2.126, 2.131], "mean_distance_from_Y_to_its_7_nearest_O_Å": [2.258, 2.26, 2.263]}, "(0/-1)_between_different_centres_above_the_valence_band_eV": [1.095, 1.033, 0.973], "(-1/-3)_between_different_centres_above_the_valence_band_eV": [1.64, 1.62, 1.599]}}, "run_times": ["HSE06 relaxation and search for lower states of the perfect supercell, in the DFT code (144 atoms): 42 s on one H200.", "HSE06 relaxation and search for lower states, in the DFT code, 3 runs (144 atoms): 43 to 51 s each on one H100.", "HSE06 relaxations and searches for lower states under strain of the perfect supercell, in the DFT code, 2 runs (144 atoms): 76 to 92 s each on one H200.", "HSE06 relaxations and searches for lower states under strain of the perfect supercell, in the DFT code (144 atoms): 138 s on one H100.", "HSE06 relaxations and searches for lower states under strain, in the DFT code, 3 runs (144 atoms): 278 to 354 s each on one H100.", "DD-r²SCAN relaxation and search for lower states of the perfect supercell, in the DFT code (144 atoms): 56 s on one H200.", "DD-r²SCAN relaxation and search for lower states, in the DFT code, 3 runs (144 atoms): 59 to 79 s each on one H100.", "r²SCAN relaxation and search for lower states of the perfect supercell, in the DFT code (144 atoms): 178 s on 16 vCPUs (AMD EPYC).", "r²SCAN relaxation and search for lower states, in the DFT code, 3 runs (144 atoms): 235 to 482 s each on 16 vCPUs (AMD EPYC 9755, Intel Xeon 6975P-C, Intel Xeon Platinum 8488C)."]}